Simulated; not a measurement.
{"material": "I4/mcm TiSb₂(101) on P-4m2 AlGaAs₂(112) [zincblende (110)]", "family": "metals on semiconductors and insulators", "design": {"substrate": "AlGaAs2", "film": "TiSb2", "fit": 1}, "method": "One abrupt interface between two stoichiometric slabs in vacuum, at 0 K, with the film strained to the substrate. Indices are on the axes of each space group's standard setting. Each crystal was relaxed beforehand in r²SCAN+rVV10 in VASP. The learned potential PET-MAD ranked its faces and endings, and with D3 chose the arrangement, and but for magnetic metals and some other magnets set the film's thinning and inner displacements and each slab's far face, which DFT holds as they are. r²SCAN+rVV10 in our DFT code (PAW, 480 eV, dipole correction) relaxed up to 6 Å on each side of the interface, and the same atoms of each slab alone, for up to three pairs of endings. The values are those of the pair with the highest work of separation less the cost of its two cuts, which is the potential's less what the bare slabs gain in DFT. Band edges are those of the unstrained bulk crystals in HSE06, plus any spin–orbit shift from r²SCAN in VASP, lined up by the atoms' potentials in each slab's middle, and followed to the interface along any field there.", "check_against_measurements": {"summary": "The barriers were compared with published measurements on 249 pairs, whatever face was measured and with a pair's two barriers related by its measured gap, and were 0.45 eV off for electrons and 0.53 for holes (root mean square), with the largest misses on wide gaps. Their differences between two substrates under one metal beat predicting none, though for electrons only narrowly without the gaps of over 5 eV, but those between two metals on one substrate didn't: they were 0.44 eV off against 0.38, though 70% of those measured at 0.2 eV or more had the right sign. The works were compared with those of 62 pairs, mostly from liquid drops on ceramics or glass and then raised by 28% (the median by which the solid metals' calculated surface energies exceed their liquids' measured surface tensions), and were 0.76 J/m² too high on average, most of all on nitrides, SiC and diamond, and their differences were worse than predicting none (1.04 against 0.54 J/m²). The dipole is unchecked. Where two metals' barriers were calculated to differ by 0.65 eV or more, the measured difference was typically a third of that, so a ranking of metals is the calculation's, and may not hold in real contacts. The 25 electron barriers that were calculated at 0.6 eV or less, with 1.5 eV or more for holes, were 0.5 eV too low on average. About a fifth of the library was added after this comparison: most of its magnets, ordered alloys and semimetals, every crystal of over 24 atoms, and those with Pr, Nd or a noble gas. Eleven electron barriers with those metals, seven of them Cr's, were then 0.77 eV off, or 0.43 without Cr on BN, which was 2.2 eV too low. Three more were stopped unfinished.", "properties": {"electron barrier": {"bar": "missed, with an error in a change of substrate of 0.63 eV, against a bar of 0.40 and 1.31 for predicting no change", "least_change_taken_as_resolved": "0.65 eV"}, "hole barrier": {"bar": "missed, with an error in a change of substrate of 0.80 eV, against a bar of 0.40 and 1.71 for predicting no change", "least_change_taken_as_resolved": "0.8 eV"}}, "failed": {"a barrier's change between two metals on one substrate": "an error of 0.44 eV, against a bar of 0.40 and 0.38 for predicting no change", "work of separation": "an error in a change of 1.04 J/m², against a bar of 0.45 and 0.54 for predicting no change"}}, "known_limit": "Against measurements of liquid metals on crystals with a gap, this method's works of separation did worse than predicting no change. They are those of ideal, clean faces, and can be many times the measured ones, above all on diamond, SiC and nitrides.", "warnings": ["AlGaAs₂ is a small ordered cell, which stands for a crystal whose mixed atoms are usually disordered. Its gap and band edges may differ from a random one's by a few tenths of an eV.", "Nothing tests how far the two crystals would react in time, or whether this interface could be grown. Other faces, endings or oxygen contents can give very different values."], "substrate": {"formula": "AlGaAs2", "space_group": "P-4m2", "lattice_lengths_A": [3.996, 3.996, 5.672], "face": "(112)", "cells_in_the_ending": 1, "outer_planes_before_relaxing": "AlGaAs₂, AlGaAs₂ at 2.0 Å", "on_the_relaxed_bare_face": "each element's outermost atom lies at a depth of 0.0 Å for As, 0.7 Å for Ga and 0.7 Å for Al", "hse06_gap_eV": 1.75, "r2scan_rvv10_gap_without_spin_orbit_coupling_eV": 1.46, "spin_orbit_coupling_included": true, "bare_ionisation_energy_eV": 5.46, "bare_electron_affinity_eV": 3.71}, "film": {"formula": "TiSb2", "space_group": "I4/mcm", "lattice_lengths_A": [6.677, 6.677, 5.785], "face": "(101)", "cells_in_the_ending": 1, "outer_planes_before_relaxing": "Sb, Ti at 0.4 Å, Sb at 0.9 Å, Sb at 2.2 Å", "on_the_relaxed_bare_face": "each element's outermost atom lies at a depth of 0.0 Å for Sb and 0.5 Å for Ti", "note": "The lattice lengths are the unstrained crystal's, and the bare levels the strained film's.", "bare_work_function_eV": 4.28}, "fit": "3 cells of TiSb₂(101) on 2 of AlGaAs₂(112), with [1-1-1] along [1-10], in 90.5 Å² and 142 atoms; the film is strained by +4.5% and −2.2% in the plane and −1.1% along its normal", "values": {"electron_barrier_eV": 0.94, "hole_barrier_eV": 0.81, "work_of_separation_J_per_m2": 1.0, "shortest_distance_across_A": 2.6, "interface_dipole_eV": -0.38}, "standard_errors": {}, "definitions": {"electron_barrier_eV": "The substrate's conduction edge less the Fermi level.", "hole_barrier_eV": "The Fermi level less the substrate's valence edge.", "work_of_separation_J_per_m2": "The energy to part the interface into two relaxed slabs, with the film still strained.", "shortest_distance_across_A": "The shortest distance between an atom of the substrate and one of the film.", "interface_dipole_eV": "How far joining raises the film's levels against the substrate's, from where a common vacuum level puts them."}, "search": ["the learned potential PET-MAD, with D3's dispersion, relaxed 32 placings, and has a work of separation of 1.10 J/m² for this one", "AlGaAs₂ ends, before relaxing and in one cell of its face, in AlGaAs₂, AlGaAs₂ at 2.0 Å", "TiSb₂ ends, before relaxing and in one cell of its face, in Sb, Ti at 0.4 Å, Sb at 0.9 Å, Sb at 2.2 Å", "AlGaAs₂'s indices are on its ordered cell's axes, and its (112) is the (110) face of its parent zincblende"], "other_endings": [], "bonding": "shortest distance across 2.60 Å (Sb–As, the film's atom first); contacts within 1.17 times their covalent radii and 0.7 Å of both atoms' shortest: Sb–As 2.2 per nm² at 2.60–2.98 Å, Sb–Ga 3.3 per nm² at 2.61–3.04 Å, Sb–Al 2.2 per nm² at 2.67–2.74 Å, Ti–As 4.4 per nm² at 2.69–2.87 Å, Ti–Ga 1.1 per nm² at 2.76 Å, Ti–Al 1.1 per nm² at 2.90 Å", "structure": {"cell_A": [[5.651, 0.0, 0.0], [0.0, 16.013, 0.0], [0.0, 0.0, 48.0]], "symbols": "As Ga Al As As Ga Al As As Ga Al As As Ga Al As As Ga Al As As Ga Al As As Ga Al As As Ga Al As As Ga Al As As Ga Al As As Ga Al As As Ga Al As As Ga Al As As Ga Al As As Ga Al As As Ga Al As As Ga Al As As Ga Al As As Ga Al As As Ga Al As As Ga Al As As Ga Al As Sb Ti Sb Sb Ti Sb Sb Ti Sb Sb Ti Sb Sb Ti Sb Sb Ti Sb Sb Ti Sb Sb Ti Sb Sb Ti Sb Sb Ti Sb Sb Ti Sb Sb Ti Sb Sb Ti Sb Sb Ti Sb Sb Ti Sb Sb Ti Sb Sb Ti Sb Sb Ti Sb", "substrate_atoms": 88, "positions_from_the_learned_potential_A": [[4.04, 1.96, 7.16], [5.23, 3.95, 7.85], [5.23, 7.97, 7.84], [4.07, 5.96, 7.17], [1.42, 7.96, 9.41], [2.84, 1.95, 9.32], [2.84, 5.96, 9.3], [1.42, 3.96, 9.42], [4.21, 5.95, 11.37], [5.63, 7.95, 11.41], [5.64, 3.96, 11.42], [4.22, 1.96, 11.39], [1.41, 3.95, 13.4], [2.83, 5.95, 13.4], [2.83, 1.95, 13.4], [1.41, 7.96, 13.4], [4.24, 1.96, 15.4], [0.0, 3.96, 15.4], [0.0, 7.96, 15.4], [4.24, 5.96, 15.4], [1.41, 7.97, 17.4], [2.83, 1.96, 17.4], [2.83, 5.97, 17.4], [1.41, 3.97, 17.4], [4.24, 5.97, 19.4], [0.0, 7.98, 19.4], [0.0, 3.97, 19.4], [4.24, 1.97, 19.4], [1.41, 3.98, 21.4], [2.83, 5.98, 21.4], [2.83, 1.98, 21.4], [1.41, 7.99, 21.41], [4.28, 1.95, 23.38], [5.61, 3.98, 23.33], [5.63, 7.98, 23.37], [4.23, 5.99, 23.41], [1.38, 7.94, 25.37], [2.86, 1.93, 25.35], [2.8, 5.93, 25.39], [1.46, 3.93, 25.24], [4.12, 5.82, 27.43], [0.69, 0.63, 27.85], [5.64, 3.96, 27.1], [4.2, 2.03, 27.41], [4.04, 9.97, 7.16], [5.23, 11.96, 7.85], [5.23, 15.98, 7.84], [4.07, 13.96, 7.17], [1.42, 15.96, 9.41], [2.84, 9.96, 9.32], [2.84, 13.97, 9.3], [1.42, 11.97, 9.42], [4.21, 13.96, 11.37], [5.63, 15.96, 11.41], [5.64, 11.97, 11.42], [4.22, 9.97, 11.39], [1.41, 11.96, 13.4], [2.83, 13.96, 13.4], [2.83, 9.96, 13.4], [1.41, 15.96, 13.4], [4.24, 9.96, 15.4], [0.0, 11.97, 15.4], [0.0, 15.97, 15.4], [4.24, 13.97, 15.4], [1.41, 15.97, 17.4], [2.83, 9.97, 17.4], [2.83, 13.97, 17.4], [1.41, 11.98, 17.4], [4.24, 13.98, 19.4], [5.65, 15.98, 19.4], [0.0, 11.98, 19.4], [4.24, 9.98, 19.4], [1.41, 11.99, 21.4], [2.83, 13.99, 21.4], [2.83, 9.99, 21.4], [1.41, 15.99, 21.41], [4.23, 9.99, 23.42], [0.01, 12.0, 23.43], [0.04, 15.98, 23.45], [4.24, 14.0, 23.42], [1.42, 16.01, 25.51], [2.74, 9.99, 25.37], [2.84, 14.03, 25.43], [1.39, 12.01, 25.49], [4.58, 14.06, 27.2], [5.36, 7.89, 27.12], [5.5, 11.8, 27.42], [3.93, 9.89, 27.49], [2.31, 4.03, 40.84], [5.06, 3.53, 40.37], [1.0, 0.98, 40.26], [3.63, 1.57, 38.94], [5.4, 15.24, 38.28], [0.71, 3.79, 37.88], [0.83, 1.25, 36.57], [3.69, 0.42, 36.2], [3.55, 3.32, 35.76], [0.32, 4.04, 34.41], [2.0, 1.63, 33.99], [4.87, 0.8, 33.55], [3.11, 3.59, 32.22], [0.28, 2.79, 31.78], [1.89, 0.32, 31.39], [4.34, 1.0, 30.12], [4.18, 3.94, 29.56], [1.45, 3.09, 29.15], [4.19, 14.71, 40.84], [1.3, 14.2, 40.37], [2.89, 11.66, 40.26], [5.52, 12.25, 38.94], [1.63, 9.9, 38.28], [2.59, 14.46, 37.88], [2.71, 11.93, 36.57], [5.58, 11.1, 36.2], [5.43, 14.0, 35.76], [2.2, 14.72, 34.41], [3.97, 12.31, 33.99], [1.2, 11.49, 33.62], [5.02, 14.26, 32.27], [2.26, 13.45, 31.79], [4.15, 11.05, 31.43], [0.93, 11.7, 29.9], [0.1, 14.62, 29.59], [2.77, 14.12, 29.06], [0.42, 9.37, 40.84], [3.18, 8.87, 40.37], [4.77, 6.32, 40.26], [1.75, 6.91, 38.94], [3.51, 4.56, 38.28], [4.48, 9.12, 37.88], [4.59, 6.59, 36.57], [1.81, 5.76, 36.2], [1.67, 8.66, 35.76], [4.09, 9.38, 34.41], [0.18, 6.93, 34.0], [3.05, 6.09, 33.58], [1.44, 8.93, 32.39], [4.22, 8.11, 31.91], [0.18, 5.69, 31.3], [2.76, 6.41, 30.14], [2.76, 9.33, 29.83], [0.18, 8.38, 29.64]], "relaxed_positions_A": [[4.04, 1.96, 7.16], [5.23, 3.95, 7.85], [5.23, 7.97, 7.84], [4.07, 5.96, 7.17], [1.42, 7.96, 9.41], [2.84, 1.95, 9.32], [2.84, 5.96, 9.3], [1.42, 3.96, 9.42], [4.21, 5.95, 11.37], [5.63, 7.95, 11.41], [5.64, 3.96, 11.42], [4.22, 1.96, 11.39], [1.41, 3.95, 13.4], [2.83, 5.95, 13.4], [2.83, 1.95, 13.4], [1.41, 7.96, 13.4], [4.24, 1.96, 15.4], [0.0, 3.96, 15.4], [0.0, 7.96, 15.4], [4.24, 5.96, 15.4], [1.41, 7.97, 17.4], [2.83, 1.96, 17.4], [2.83, 5.97, 17.4], [1.41, 3.97, 17.4], [4.24, 5.97, 19.4], [0.0, 7.98, 19.4], [0.0, 3.97, 19.4], [4.24, 1.97, 19.4], [1.41, 3.98, 21.4], [2.83, 5.98, 21.4], [2.83, 1.98, 21.4], [1.41, 7.99, 21.41], [4.28, 1.95, 23.37], [5.61, 3.98, 23.34], [5.64, 7.98, 23.39], [4.22, 5.99, 23.41], [1.4, 7.95, 25.38], [2.87, 1.93, 25.35], [2.81, 5.92, 25.41], [1.48, 3.92, 25.22], [4.18, 5.78, 27.4], [0.64, 0.62, 27.84], [5.66, 3.91, 27.09], [4.17, 2.03, 27.43], [4.04, 9.97, 7.16], [5.23, 11.96, 7.85], [5.23, 15.98, 7.84], [4.07, 13.96, 7.17], [1.42, 15.96, 9.41], [2.84, 9.96, 9.32], [2.84, 13.97, 9.3], [1.42, 11.97, 9.42], [4.21, 13.96, 11.37], [5.63, 15.96, 11.41], [5.64, 11.97, 11.42], [4.22, 9.97, 11.39], [1.41, 11.96, 13.4], [2.83, 13.96, 13.4], [2.83, 9.96, 13.4], [1.41, 15.96, 13.4], [4.24, 9.96, 15.4], [0.0, 11.97, 15.4], [0.0, 15.97, 15.4], [4.24, 13.97, 15.4], [1.41, 15.97, 17.4], [2.83, 9.97, 17.4], [2.83, 13.97, 17.4], [1.41, 11.98, 17.4], [4.24, 13.98, 19.4], [5.65, 15.98, 19.4], [0.0, 11.98, 19.4], [4.24, 9.98, 19.4], [1.41, 11.99, 21.4], [2.83, 13.99, 21.4], [2.83, 9.99, 21.4], [1.41, 15.99, 21.41], [4.23, 9.99, 23.42], [0.0, 12.0, 23.43], [0.04, 15.97, 23.45], [4.23, 13.99, 23.41], [1.43, 16.01, 25.5], [2.75, 9.99, 25.38], [2.84, 14.02, 25.44], [1.38, 12.0, 25.49], [4.61, 14.12, 27.19], [5.36, 7.89, 27.12], [5.52, 11.86, 27.45], [3.96, 9.93, 27.5], [2.25, 4.06, 40.86], [5.0, 3.56, 40.39], [0.94, 1.01, 40.28], [3.57, 1.6, 38.96], [5.34, 15.26, 38.31], [0.65, 3.81, 37.91], [0.77, 1.28, 36.6], [3.64, 0.45, 36.22], [3.49, 3.35, 35.79], [0.26, 4.07, 34.43], [1.97, 1.65, 34.03], [4.85, 0.8, 33.6], [3.1, 3.6, 32.23], [0.29, 2.78, 31.82], [1.91, 0.35, 31.43], [4.42, 0.95, 30.2], [4.15, 3.95, 29.56], [1.46, 3.06, 29.16], [4.13, 14.73, 40.86], [1.24, 14.23, 40.39], [2.83, 11.69, 40.28], [5.46, 12.27, 38.96], [1.57, 9.93, 38.31], [2.53, 14.49, 37.91], [2.65, 11.95, 36.6], [5.52, 11.12, 36.22], [5.37, 14.02, 35.79], [2.14, 14.74, 34.43], [3.93, 12.32, 34.03], [1.15, 11.51, 33.64], [5.02, 14.26, 32.27], [2.28, 13.43, 31.84], [4.12, 11.04, 31.46], [0.91, 11.68, 29.98], [0.13, 14.57, 29.6], [2.83, 14.16, 29.08], [0.36, 9.4, 40.86], [3.12, 8.89, 40.39], [4.71, 6.35, 40.28], [1.69, 6.93, 38.96], [3.46, 4.59, 38.31], [4.42, 9.15, 37.91], [4.54, 6.62, 36.6], [1.75, 5.79, 36.22], [1.61, 8.68, 35.79], [4.03, 9.41, 34.43], [0.14, 6.94, 34.04], [3.02, 6.11, 33.61], [1.42, 8.92, 32.43], [4.23, 8.1, 31.95], [0.16, 5.71, 31.35], [2.74, 6.45, 30.13], [2.74, 9.33, 29.82], [0.2, 8.35, 29.64]], "largest_force_eV_per_A": 0.031}, "run_times": ["structure search with the learned potential PET-MAD and D3 (142 atoms): 195 s on 16 vCPUs (Intel Xeon).", "r²SCAN+rVV10 potentials and edges of a bulk crystal in our DFT code (4 atoms): 7 s on 16 vCPUs (Intel Xeon).", "HSE06 band edges of a bulk crystal in our DFT code (4 atoms): 9 s on 16 vCPUs (AMD EPYC).", "r²SCAN+rVV10 relaxation of a slab in our DFT code, 3 runs (54 to 142 atoms): 98 to 714 s each on 16 vCPUs (AMD EPYC).", "r²SCAN+rVV10 single point of a slab in our DFT code, 3 runs (54 to 142 atoms): 37 to 280 s each on 16 vCPUs (AMD EPYC)."]}